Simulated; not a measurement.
{"series": "Ordered monolayers: R = ethyl; bare Ir(111); 3.93 molecules per nm²", "what_changes": "the head", "about": "These values are gathered from the members' own records, and the series may have further members that aren't given here. A pair of members is compared in the methods that have both. The methods disagree on it if two put it in opposite orders, each by more than any stated margin, and it's otherwise too close to tell if one is within that margin. Signs are counted likewise. A percentage is null where the mean size is within the margin. Agreement between methods doesn't show that they're right.", "quantities": [{"quantity": "the energy of the equation, per molecule, in eV"}, {"quantity": "the change of work function, in eV", "members": [{"member": "R–COOH → RCOO* + ½ H₂", "rev-vdW-DF2": -2.03, "r²SCAN+rVV10": -2.03, "optB88-vdW": -1.98, "BEEF-vdW": -1.85}, {"member": "R–PO(OH)₂ → RPO₃H* + ½ H₂", "rev-vdW-DF2": -2.05, "r²SCAN+rVV10": -2.02, "optB88-vdW": -1.99, "BEEF-vdW": -1.87}, {"member": "R–SH → RS* + ½ H₂", "rev-vdW-DF2": -1.99, "r²SCAN+rVV10": -1.99, "optB88-vdW": -1.96, "BEEF-vdW": -1.82}], "agreement": {"margin": 0.3, "r²SCAN+rVV10 against rev-vdW-DF2": {"on_each_member's_sign": {"agree": 3, "disagree": 0}, "on_each_pair's_order": {"agree": 0, "disagree": 0, "too_close_to_tell": 3}, "mean_difference": 0.01, "mean_absolute_difference_as_percent_of_the_mean_size": 0.5, "mean_absolute_difference_in_changes_between_members_as_percent_of_their_mean_size": null}, "optB88-vdW against rev-vdW-DF2": {"on_each_member's_sign": {"agree": 3, "disagree": 0}, "on_each_pair's_order": {"agree": 0, "disagree": 0, "too_close_to_tell": 3}, "mean_difference": 0.0467, "mean_absolute_difference_as_percent_of_the_mean_size": 2.3, "mean_absolute_difference_in_changes_between_members_as_percent_of_their_mean_size": null}, "BEEF-vdW against rev-vdW-DF2": {"on_each_member's_sign": {"agree": 3, "disagree": 0}, "on_each_pair's_order": {"agree": 0, "disagree": 0, "too_close_to_tell": 3}, "mean_difference": 0.177, "mean_absolute_difference_as_percent_of_the_mean_size": 8.7, "mean_absolute_difference_in_changes_between_members_as_percent_of_their_mean_size": null}}}]}